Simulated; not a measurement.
{"series": "Pairs of an interstitial Li with a defect on a site of O in monoclinic HfO2, at the charge 0", "what_changes": "the partner", "about": "These values are gathered from the members' own records, and the series may have further members that aren't given here. A pair of members is compared in the methods that have both. The methods disagree on it if two put it in opposite orders, each by more than any stated margin, and it's otherwise too close to tell if one is within that margin. Signs are counted likewise. A percentage is null where the mean size is within the margin. Agreement between methods doesn't show that they're right.", "quantities": [{"quantity": "the relaxation volume, in Å³", "methods_and_checks": ["Plane-wave PAW DFT, from supercells' stresses, with each method on its own lattice. Against measurements, and as a share of their mean size, HSE06 missed the volumes of 12 dopants in Si, Ge, GaAs and diamond by 20% on average, the pressure shifts of 16 levels in Si, Ge, GaAs and InP by 19%, and the traceless dipoles of 6 defects in Si and diamond by 26%, with every clear sign right. Most of those levels' shifts are largely the band's own. No other host was checked, and so no oxide or nitride."], "members": [{"member": "C on a site of O", "HSE06": 7.1, "DD-r²SCAN": 8.1, "r²SCAN": 7.8}, {"member": "N on a site of O", "HSE06": 4.1, "DD-r²SCAN": 4.9, "r²SCAN": 4.8}], "agreement": {"margin": 0.7, "all methods": {"on_each_member's_sign": {"agree": 2, "disagree": 0}, "on_each_pair's_order": {"agree": 1, "disagree": 0}}, "DD-r²SCAN against HSE06": {"on_each_member's_sign": {"agree": 2, "disagree": 0}, "on_each_pair's_order": {"agree": 1, "disagree": 0}, "mean_difference": 0.9, "mean_absolute_difference_as_percent_of_the_mean_size": 16.1, "mean_absolute_difference_in_changes_between_members_as_percent_of_their_mean_size": 6.7}, "r²SCAN against HSE06": {"on_each_member's_sign": {"agree": 2, "disagree": 0}, "on_each_pair's_order": {"agree": 1, "disagree": 0}, "mean_difference": 0.7, "mean_absolute_difference_as_percent_of_the_mean_size": 12.5, "mean_absolute_difference_in_changes_between_members_as_percent_of_their_mean_size": 0.0}}}]}